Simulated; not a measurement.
{"reaction": "WO2Cl2 + SiH2I2 → WO2ClI + SiH2ClI", "what": "Exchange of ligands in the gas: Cl on W changes places with I on the Si of SiH2I2.", "about": "One reaction of two uncharged molecules in the gas. The first is a precursor for atomic layer or chemical vapour deposition, a fragment of one or the product of its earlier exchanges, and the other a co-reactant, etchant, by-product or radical that it may meet. Such reactions run where doses overlap, and are only analogues of those on a surface. The reaction was listed by rule, so the same pair may react faster in another way, and its molecules may never have been made. Each is taken as a monomer, though some, such as BH3 and many of Al's, dimerise. Formulas show which atoms are joined, and no multiple bonds.", "method": {"program": "PySCF 2.15.1, in Gaussian basis sets with density fitting. Elements beyond Kr have scalar-relativistic core potentials, and lighter ones no relativity.", "search": "The learned potential OrbMol-v2 searched each molecule's shapes, conformers and spins. It sought the path from random guesses with the bonds half made, and by drawing the free molecules together, and followed each saddle down on both sides. Isomers of one complex are taken to interconvert freely.", "structures": "The lowest few forms of each molecule and the lowest path's saddles were relaxed in ωB97X-D3(BJ), in def2-TZVP with def2-SVP on C and H. So were that path's intermediates, and the reactants' complex and the deepest one where the potential binds them by over 34 kJ/mol, in one whole spin. That functional also gave the harmonic vibrations (by finite differences), the dipoles, the Mayer bond orders and the Hirshfeld charges, whose free atoms are spherical, spin-restricted Hartree–Fock ones.", "energies": "Single points on those structures in def2-TZVPD, with no counterpoise correction. ωB97M-V is the main method, and each molecule has the spin that is lowest in it. Open shells are unrestricted, and so is a singlet saddle, pair's complex or molecule with a partly filled d shell, where ωB97X-D3(BJ) finds that lower. Those states were tested for stability only in that functional, from which the others start. The d⁰ molecules of Cr, Ru and Os were tested too, unless a doubt says otherwise, but are taken as open shells only where all four functionals prefer that by 8 kJ/mol or more, since exact exchange favours it. Other singlet molecules are restricted and untested. r²SCAN has no exact exchange, and usually puts barriers too low. Spin–orbit coupling is left out, but for the levels of free O, OH and halogen atoms, which are from separate first-order PBE0 runs in our DFT code.", "CCSD(T)": "On restricted Hartree–Fock orbitals with a frozen core, in def2-TZVPP, plus MP2's change on going to def2-QZVPP. It isn't extrapolated to a complete basis. Transition metals' outer s and p shells, and the d shells of Ga to Br and In to I, are correlated in these valence bases with no counterpoise correction, which overbinds their saddles and complexes (by up to 26 kJ/mol, or 39%, in a few tests in MP2).", "thermal_terms": "Ideal gases at 1 bar, of rigid rotors with unscaled harmonic vibrations, each in one conformer. The entropy of modes under about 100 cm⁻¹ is damped by Grimme's formula. All the methods share these terms.", "rates": "Transition-state theory from the free reactants over each saddle, with Eckart's tunnelling. That is in series with their meeting, as hard spheres 5 Å across, and with the products' parting, by detailed balance with such a meeting (or for a single product, with its falling apart at kT/h). They're forward rates, in the limit of high pressure, with any complex in a steady state. An error of 10 kJ/mol changes one eightfold at 300 °C. The shared entropies' error can be tenfold too, and isn't in the spread."}, "known_errors": ["Against measurements on small molecules, ωB97M-V missed three of our five marks. Its reaction enthalpies are off by 7 kJ/mol on average (8%) in 27 cases with no transition metal, which passed, and by 20 (24%) in 14 with one, which missed. Its 16 rates of abstraction are off threefold on average, which passed. Its 12 other rates are off twentyfold, and their changes between like cases by 106%, which missed. The worst are its only two of transition metals: Ti(NMe2)4 with NH3 is ten million times too slow, for no known reason, and Fe(CO)4 with H2, which changes spin, 20,000 times too fast. Its 20 activation energies are off by 7 kJ/mol (42%), which missed. In that order CCSD(T), which lacks that Ti case, is off by 6%, 16%, elevenfold, eightfold and 21%. Four more cases have no calculated rate. Nearly all the rates are of silanes and germanes, and none is of Mo, W, Ru, Rh or Ir, nor of an exchange between centres, a silylation, an addition to an oxo or a transfer of O.", "In 47 random cases with a rate, most of them small, a separate search from other random starts gave one over ten times higher in 1 (2%), by 300,000 times, and over ten times lower in 2.", "DFT refines only the potential's lowest saddle for a stage, unless that fails. "], "molecules": {"WO2Cl2": {"spin": "singlet", "reacting_bonds": ["W–Cl 2.25 Å, order 1.09"], "charges_e": ["W +0.78"], "dipole_D": 1.84, "symmetry_number": 2}, "SiH2I2": {"spin": "singlet", "reacting_bonds": ["Si–I 2.41 Å, order 1.18"], "charges_e": ["Si +0.24"], "dipole_D": 0.84, "symmetry_number": 2}, "WO2ClI": {"spin": "singlet", "reacting_bonds": ["W–I 2.58 Å, order 1.13"], "charges_e": ["W +0.70"], "dipole_D": 2.25, "symmetry_number": 1}, "SiH2ClI": {"spin": "singlet", "reacting_bonds": ["Si–Cl 2.04 Å, order 1.18"], "charges_e": ["Si +0.30"], "dipole_D": 1.06, "symmetry_number": 1}}, "reaction_enthalpy_at_298_K_kJ_mol": {"ωB97M-V": -8.5, "PBE0-D3(BJ)": -7.3, "r²SCAN-D4": -8.1, "CCSD(T)": -12.2, "range": "4.9 kJ/mol, 54% of their mean size", "signs": "agree"}, "of_which_zero_point_kJ_mol": 0.5, "reaction_entropy_at_298_K_J_mol_K": 11.4, "ωB97M-V_reaction_free_energy_at_1_bar_kJ_mol": {"100 °C": -12.8, "200 °C": -14.0, "300 °C": -15.1, "400 °C": -16.2}, "paths": [{"whole_spin": "singlet", "tries": 192, "path": "The lowest found. A lower one may exist.", "stages": [{"saddle_between": "the reactants' complex and the products' complex, by descents in DFT", "imaginary_mode_cm-1": "111i", "enthalpy_over_the_free_reactants_at_298_K_kJ_mol": {"ωB97M-V": 93.9, "PW6B95-D3(BJ)": 82.3, "PBE0-D3(BJ)": 82.8, "r²SCAN-D4": 92.2, "CCSD(T)": 86.1, "range": "11.6 kJ/mol, 13% of their mean size", "signs": "agree"}, "of_which_zero_point_kJ_mol": 2.9, "entropy_at_298_K_J_mol_K": -181.1, "parting": ["W–Cl 2.57 Å, order 0.47", "Si–I 2.71 Å, order 0.64"], "forming": ["W–I 2.72 Å, order 0.71", "Si–Cl 2.31 Å, order 0.69"], "charge_on_the_first_reactants_atoms_e": -0.12, "structure_Å": "W 0.00 0.00 0.00; Cl -1.26 1.38 1.77; Cl -2.14 -0.67 -0.44; O 0.42 1.10 -1.20; O 0.85 -1.43 -0.33; I 1.96 2.86 4.67; Si 0.33 2.66 2.84; H 0.72 3.53 1.72; H -0.83 3.17 3.60; I 1.82 0.58 1.93"}]}], "rates": {"°C": [100, 200, 300, 400], "log10_rate_constant_cm3_per_molecule_and_s": {"ωB97M-V": [-29.1, -26.2, -24.3, -23.0], "PBE0-D3(BJ)": [-27.6, -25.0, -23.3, -22.1], "r²SCAN-D4": [-28.9, -26.0, -24.2, -22.8], "CCSD(T)": [-28.0, -25.4, -23.6, -22.4], "range": [1.5, 1.2, 1.0, 0.9]}, "ωB97M-V_log10_chance_per_collision": [-19.4, -16.5, -14.7, -13.4], "ωB97M-V_limited_at_300_°C_by": "a saddle", "ωB97M-V_tunnelling_factor_at_the_highest_saddle": [1.0, 1.0, 1.0, 1.0]}, "doubts": ["Some of these results are doubtful; see the notes after them."], "notes_on_the_results": {"doubts": ["WO2ClI didn't converge in PW6B95-D3(BJ)."]}, "run_times": ["search over shapes, conformers and spins, with the learned potential OrbMol-v2, 4 runs (5 atoms): 13 to 16 s each on 4 vCPUs (AMD EPYC, Intel Xeon).", "ωB97X-D3(BJ) relaxations and vibrations, and single points in four functionals, in PySCF, 2 runs (5 atoms): 180 to 353 s each on 8 vCPUs (AMD EPYC).", "ωB97X-D3(BJ) relaxations and vibrations, and single points in four functionals, in PySCF, 2 runs (5 atoms): 95 to 118 s each on 4 vCPUs (AMD EPYC).", "search for a reaction's path, with the learned potential OrbMol-v2, 2 runs (10 atoms): 197 to 379 s each on 16 vCPUs (AMD EPYC).", "ωB97X-D3(BJ) saddle search and vibrations, and single points in four functionals, in PySCF (10 atoms): 3,302 s on 16 vCPUs (Intel Xeon).", "CCSD(T) in a triple-zeta basis, and MP2 in that and a quadruple-zeta one, in PySCF (10 atoms): 4,209 s on 32 vCPUs (AMD EPYC).", "CCSD(T) in a triple-zeta basis, and MP2 in that and a quadruple-zeta one, in PySCF, 3 runs (5 atoms): 122 to 352 s each on 8 vCPUs (AMD EPYC).", "CCSD(T) in a triple-zeta basis, and MP2 in that and a quadruple-zeta one, in PySCF (5 atoms): 82 s on 4 vCPUs (AMD EPYC)."]}